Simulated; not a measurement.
{"formula": "TaTe2Cl2", "space_group": "C2/m", "property": "effective masses", "method": {"name": "r²SCAN+rVV10 without spin–orbit coupling or phonons, as the bare bands' conductivity masses, averaged over each edge's carriers at 300 K", "program": "The DFT code and BoltzTraP2 26.3.1"}, "notes": ["The layers lie in the ab plane.", "A carrier's mass is the harmonic mean over directions.", "The distance to the next band is the least at one k-point, among the states within 0.1 eV of the edge.", "Spin–orbit coupling on its heavy atoms can change the masses markedly.", "Coordinates of k are in the reciprocal axes of the conventional cell."], "caution": "Some of these results are doubtful; see the notes after them.", "structure": {"cell": {"a": 6.403, "b": 11.956, "c": 7.902, "beta": 113.54}, "sites": [["Ta", "4g", 0, 0.1298, 0], ["Te", "4i", 0.124, 0, 0.3262], ["Te", "4i", 0.4042, 0, 0.1514], ["Cl", "8j", 0.2172, 0.217, 0.8073]], "relaxed_in": "r²SCAN+rVV10", "starting_structure": "a guess, made by putting other elements into a structure that a learned potential had relaxed, and scaling its cell"}, "values": {"electron_mass_mₑ": 0.49, "electron_masses_by_direction_mₑ": {"at 3° from [10−1]": 0.19, "at 16° from [101]": 1.4, "along b": 6.7}, "electron_mass_within_layers_mₑ": 0.58, "electron_density_of_states_mass_mₑ": 1.9, "effective_density_of_conduction_states_at_300_K_per_cm3": 6.4e+19, "conduction_bottom_at": "near k = (0.25, 0.98, 0.33)", "distance_to_the_next_conduction_band_eV": 1.33, "hole_mass_mₑ": 1.5, "hole_masses_by_direction_mₑ": {"at 4° from [101]": 0.69, "at 9° from [10−1]": 3.3, "along b": 3.7}, "hole_mass_within_layers_mₑ": 2.4, "hole_density_of_states_mass_mₑ": 3.1, "effective_density_of_valence_states_at_300_K_per_cm3": 1.4e+20, "valence_top_at": "zone-boundary point k = (0, 1, 0.5)", "distance_to_the_next_valence_band_eV": 0.74}, "ground_state": {"method": "r²SCAN+rVV10", "program": "dft", "energy_above_hull_meV_per_atom": 121, "magnetic_order": "none"}, "notes_on_the_results": {"notes": ["The gap of these bands, 0.13 eV, is well under HSE06's with spin–orbit coupling, 0.60, so a light band's mass is probably too light.", "The remaining notes are on the crystal's structure and ground state.", "In r²SCAN+rVV10, a gap as narrow as this crystal's is often half the real one, or less."], "on_the_method": {"known_error": "These bands' gap is far from HSE06's, which our tests don't cover, and a light band's mass can then be off by a factor of two or more."}}, "run_times": {"this_property": ["r²SCAN+rVV10 single point with band energies, 6 runs (10 atoms, 100 k-points): from 8 s (bands at 46 k-points) to 26 s (bands at 77 k-points) on 16 vCPUs (Intel Xeon), summing to 1.9 min.", "r²SCAN+rVV10 single point with band energies (10 atoms, 100 k-points, bands at 1 k-point): 14 s on 4 vCPUs (Intel Xeon).", "BoltzTraP2, band interpolation and Boltzmann transport (10 atoms, 2 bands, 616 irreducible k-points): 29 s on 4 vCPUs (Intel Xeon).", "Together these used 33 vCPU-minutes."]}}